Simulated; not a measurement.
{"formula": "Y2Ti3Sn4", "space_group": "Pnma", "property": "Bader charges", "method": {"name": "r²SCAN, with Bader's analysis of the density", "program": "our DFT code", "known_error": "In our tests on over 100 crystals, our DFT code's and VASP's mean charges of an element differed by 0.01 e in the median, and by about 0.3 e at most, in perchlorates, where our DFT code's match a calculation with all the electrons."}, "notes": ["Sites are numbered by element in the order of the structure's list, and are given only where an element's atoms differ by 0.05 e or more.", "A Bader charge is not an oxidation state: in a salt it's usually smaller, and in an alloy it also counts how the atoms share the space.", "Our own script averages the atoms' charges, and gives any maximum of the density on a bond between two like atoms of a non-metal or metalloid to those atoms.", "Electrons between the atoms, as in an electride, count as an atom's unless the density has a maximum there.", "The values leave out spin–orbit coupling.", "The remaining notes are on the crystal's structure and ground state.", "r²SCAN can give a metal moments that are too large, or that the real one lacks, and can choose the wrong order."], "values": {"mean_charges_e": {"Y": 1.55, "Ti": 1.1, "Sn": -1.6}, "charges_of_unlike_sites_e": {"Sn1": -1.54, "Sn2": -1.57, "Sn3": -1.64}, "mean_basin_volumes_Å3": {"Y": 16.9, "Ti": 13.5, "Sn": 32.4}}, "structure": {"cell": {"a": 7.48, "b": 14.291, "c": 7.618}, "sites": [["Y", "8d", 0.0131, 0.0931, 0.1745], ["Ti", "4c", 0.1684, 0.25, 0.5142], ["Ti", "8d", 0.1551, 0.6282, 0.3397], ["Sn", "4c", 0.0368, 0.25, 0.8713], ["Sn", "4c", 0.3164, 0.25, 0.1464], ["Sn", "8d", 0.1813, 0.0441, 0.547]], "relaxed_in": "r²SCAN", "starting_structure": "a guess, made by putting other elements into another crystal's structure, and relaxing or resizing it with learned potentials"}, "ground_state": {"method": "r²SCAN", "program": "our DFT code", "energy_above_hull_meV_per_atom": 0, "magnetic_order": "ferromagnetic"}, "run_times": {"this_property": ["Our DFT code, r²SCAN single point with Bader charges (36 atoms, 120 k-points, spin-polarised): 6.2 min on 16 vCPUs (Intel Xeon)."]}}